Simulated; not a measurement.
{"formula": "SrZrZn4", "space_group": "P6/mmm", "property": "plasma frequency and Fermi velocity", "method": {"name": "r²SCAN", "program": "The DFT code and BoltzTraP2 26.3.1", "known_error": "In our tests on 28 metals, its plasma frequencies missed the measured ones by 13% in the median and were mostly too high, most of all in the magnets Fe and FeSn, at 1.7 and 2.6 times the measured."}, "notes": ["BoltzTraP2 interpolated the bands from 135 irreducible k-points. The sums over the Fermi surface are at 300 K, without spin–orbit coupling. The plasma frequency is Drude's, unscreened. All electrons are taken to have one mean free path λ, which isn't calculated. Correlations that make electrons heavier are left out."], "structure": {"cell": {"a": 4.385, "c": 7.477}, "sites": [["Sr", "1a", 0, 0, 0], ["Zr", "1b", 0, 0, 0.5], ["Zn", "4h", "1/3", "2/3", 0.3138]], "relaxed_in": "r²SCAN", "starting_structure": "a guess, made by putting other elements into another crystal's structure, and relaxing or resizing it with learned potentials"}, "values": {"plasma_frequency_eV": 3.56, "rms_fermi_velocity_1e5_m_per_s": 5.14, "resistivity_times_mean_free_path_1e-16_ohm_m2": 20.9, "lowest_plasma_frequency_eV": 2.09, "highest_plasma_frequency_eV": 4.11, "resistivity_times_mean_free_path_along_best_axis_1e-16_ohm_m2": 16.3, "resistivity_times_mean_free_path_along_worst_axis_1e-16_ohm_m2": 47.5}, "ground_state": {"method": "r²SCAN", "program": "dft", "energy_above_hull_meV_per_atom": 0, "magnetic_order": "none"}, "notes_on_the_results": {"notes": ["The plasma frequency is 4.11 eV in the ab plane and 2.09 along c, with a root mean square of 3.56. On their own k-mesh, these sums have 0.38 states per eV and atom at the Fermi level.", "The resistivity times λ is 16.3 × 10⁻¹⁶ Ω m² in the ab plane and 47.5 along c, with a harmonic mean of 20.9."]}, "run_times": {"this_property": ["r²SCAN single point with band energies, 2 runs (6 atoms, 486 k-points): 14 s (bands at 64 k-points) and 17 s (bands at 135 k-points) on 4 vCPUs (AMD EPYC).", "r²SCAN single point with band energies (6 atoms, 486 k-points, bands at 320 k-points): 11 s on 16 vCPUs (AMD EPYC).", "BoltzTraP2, band interpolation and Boltzmann transport, 2 runs (6 atoms, 4 bands): 4 s (64 irreducible k-points) and 5 s (135 irreducible k-points) on 4 vCPUs (Intel Xeon).", "Together these used 5.6 vCPU-minutes."]}}